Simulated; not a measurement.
{"formula": "ZrV4Mo5", "space_group": "P4/mmm", "property": "plasma frequency and Fermi velocity", "method": {"name": "r²SCAN", "program": "The DFT code and BoltzTraP2 26.3.1", "known_error": "In our tests on 28 metals, its plasma frequencies missed the measured ones by 13% in the median and were mostly too high, most of all in the magnets Fe and FeSn, at 1.7 and 2.6 times the measured."}, "notes": ["BoltzTraP2 interpolated the bands from 891 irreducible k-points. The sums over the Fermi surface are at 300 K, without spin–orbit coupling. The plasma frequency is Drude's, unscreened. All electrons are taken to have one mean free path λ, which isn't calculated. Correlations that make electrons heavier are left out."], "structure": {"cell": {"a": 3.094, "c": 15.793}, "sites": [["Zr", "1a", 0, 0, 0], ["V", "2g", 0, 0, 0.2102], ["V", "2g", 0, 0, 0.4041], ["Mo", "1d", 0.5, 0.5, 0.5], ["Mo", "2h", 0.5, 0.5, 0.1181], ["Mo", "2h", 0.5, 0.5, 0.3082]], "relaxed_in": "r²SCAN", "starting_structure": "a guess, made by putting other elements into a known structure and scaling its cell"}, "values": {"plasma_frequency_eV": 5.98, "rms_fermi_velocity_1e5_m_per_s": 4.9, "resistivity_times_mean_free_path_1e-16_ohm_m2": 7.45, "lowest_plasma_frequency_eV": 4.21, "highest_plasma_frequency_eV": 6.68, "resistivity_times_mean_free_path_along_best_axis_1e-16_ohm_m2": 5.99, "resistivity_times_mean_free_path_along_worst_axis_1e-16_ohm_m2": 14.6}, "ground_state": {"method": "r²SCAN", "program": "dft", "energy_above_hull_meV_per_atom": 81, "magnetic_order": "none"}, "notes_on_the_results": {"notes": ["The plasma frequency is 6.68 eV in the ab plane and 4.21 along c, with a root mean square of 5.98. On their own k-mesh, these sums have 0.86 states per eV and atom at the Fermi level.", "The resistivity times λ is 5.99 × 10⁻¹⁶ Ω m² in the ab plane and 14.6 along c, with a harmonic mean of 7.45."]}, "run_times": {"this_property": ["r²SCAN single point with band energies (10 atoms, 324 k-points, bands at 63 k-points): 15 s on 4 vCPUs (AMD EPYC).", "r²SCAN single point with band energies, 6 runs (10 atoms, 324 k-points): from 10 s (bands at 144 k-points) to 18 s (bands at 891 k-points) on 16 vCPUs, summing to 83 s.", "BoltzTraP2, band interpolation and Boltzmann transport, 4 runs (10 atoms, 15 bands): from 8 s (63 irreducible k-points) to 18 s (891 irreducible k-points) on 4 vCPUs (AMD EPYC), summing to 48 s.", "Together these used 26 vCPU-minutes."]}}